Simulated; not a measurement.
{"series": "Wet etching by H₃O⁺ (hydrolysis), with 3 further water molecules: Si–OH, with OH or OSiH₃ on the centre", "what_changes": "the number of OSiH₃ groups on the centre", "about": "These values are gathered from the members' own records, and the series may have further members that aren't given here. A pair of members is compared in the methods that have both. The methods disagree on it if two put it in opposite orders, each by more than any stated margin, and it's otherwise too close to tell if one is within that margin. Signs are counted likewise. A percentage is null where the mean size is within the margin. Agreement between methods doesn't show that they're right.", "quantities": [{"quantity": "the free-energy barrier at 25 °C, in kJ/mol, as the largest rise from the separate reactants, their complex or an intermediate", "methods_and_checks": ["Each cluster is a free molecule, whose name gives the bond that breaks after a dash, or as atoms 1 and 2 of its SMILES, and one step's rate isn't a film's etch rate. The functionals' values are def2-TZVPD single points by PySCF 2.15.1, in SMD water unless another continuum is named, on B3LYP-D4's structures, which a learned potential proposed, and with B3LYP-D4's vibrations. Any CCSD(T) is Psi4 1.11's DLPNO, with MP2's correction to the basis limit and ωB97M-V's solvation. The separate reactants are the cluster alone, and the etchant with its waters, each at 1 mol/L but for water, which is pure. Every method's barrier is along the path whose top is the lowest found by ωB97M-V, though it may start from a minimum beside that path, and every method's highest free energy is on that same path, which needn't be the lowest by the other methods. These calculations missed their check against measurements. ωB97M-V's barriers are 13 kJ/mol (17%) off on average for molecules in water, and order 49 of 53 clearly different pairs rightly, but its differences are about as far off as the measured ones are large. Against films' etch rates it's 27 kJ/mol (30%) off for Si, Ge and their compounds, and 44 (54%) too low for metals' oxides. It orders only 24 of 35 clear pairs of films rightly, and wrongly makes nitride faster than silica in dilute HF, and Ge slower than Si in H₂O₂.", "H₃O⁺ has to stay beside the bond, and one of its own few waters attacks, so its barrier is probably higher than in a bath. ", "Water's own path also runs in such a bath, so a barrier above water's doesn't mean that this etchant slows the step."], "members": [{"member": "Si(OH)₃–OH", "note": "Associative.", "PBE0-D3(BJ)": 68.3, "r²SCAN-D4": 64.9, "LC-ωPBE-D3(BJ)": 69.1, "CCSD(T)": 72.2, "ωB97M-V in C-PCM": 64.9}, {"member": "Si(OSiH₃)(OH)₂–OH", "note": "Associative.", "PBE0-D3(BJ)": 69.9, "r²SCAN-D4": 66.2, "LC-ωPBE-D3(BJ)": 72.7, "CCSD(T)": 76.9, "ωB97M-V in C-PCM": 74.1}, {"member": "Si(OSiH₃)₂(OH)–OH", "note": "Associative.", "PBE0-D3(BJ)": 74.3, "r²SCAN-D4": 73.1, "LC-ωPBE-D3(BJ)": 72.5, "ωB97M-V in C-PCM": 71.1}, {"member": "Si(OSiH₃)₃–OH", "note": "Associative.", "PBE0-D3(BJ)": 81.4, "r²SCAN-D4": 79.7, "LC-ωPBE-D3(BJ)": 78.7, "ωB97M-V in C-PCM": 75.8}]}, {"quantity": "the path's highest free energy above the separate reactants at 25 °C, in kJ/mol", "methods_and_checks": ["Each cluster is a free molecule, whose name gives the bond that breaks after a dash, or as atoms 1 and 2 of its SMILES, and one step's rate isn't a film's etch rate. The functionals' values are def2-TZVPD single points by PySCF 2.15.1, in SMD water unless another continuum is named, on B3LYP-D4's structures, which a learned potential proposed, and with B3LYP-D4's vibrations. Any CCSD(T) is Psi4 1.11's DLPNO, with MP2's correction to the basis limit and ωB97M-V's solvation. The separate reactants are the cluster alone, and the etchant with its waters, each at 1 mol/L but for water, which is pure. Every method's barrier is along the path whose top is the lowest found by ωB97M-V, though it may start from a minimum beside that path, and every method's highest free energy is on that same path, which needn't be the lowest by the other methods. These calculations missed their check against measurements. ωB97M-V's barriers are 13 kJ/mol (17%) off on average for molecules in water, and order 49 of 53 clearly different pairs rightly, but its differences are about as far off as the measured ones are large. Against films' etch rates it's 27 kJ/mol (30%) off for Si, Ge and their compounds, and 44 (54%) too low for metals' oxides. It orders only 24 of 35 clear pairs of films rightly, and wrongly makes nitride faster than silica in dilute HF, and Ge slower than Si in H₂O₂.", "H₃O⁺ has to stay beside the bond, and one of its own few waters attacks, so its barrier is probably higher than in a bath. ", "Water's own path also runs in such a bath, so a barrier above water's doesn't mean that this etchant slows the step."], "members": [{"member": "Si(OH)₃–OH", "PBE0-D3(BJ)": 68.3, "r²SCAN-D4": 64.9, "LC-ωPBE-D3(BJ)": 69.1, "CCSD(T)": 72.2, "ωB97M-V in C-PCM": 64.9}, {"member": "Si(OSiH₃)(OH)₂–OH", "PBE0-D3(BJ)": 69.9, "r²SCAN-D4": 66.2, "LC-ωPBE-D3(BJ)": 72.7, "CCSD(T)": 76.9, "ωB97M-V in C-PCM": 74.1}, {"member": "Si(OSiH₃)₂(OH)–OH", "PBE0-D3(BJ)": 74.3, "r²SCAN-D4": 73.1, "LC-ωPBE-D3(BJ)": 72.5, "ωB97M-V in C-PCM": 71.1}, {"member": "Si(OSiH₃)₃–OH", "PBE0-D3(BJ)": 81.4, "r²SCAN-D4": 79.7, "LC-ωPBE-D3(BJ)": 78.7, "ωB97M-V in C-PCM": 75.8}]}]}